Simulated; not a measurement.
{"film": "amorphous InGaZnO₄ (cooled at 270 K/ps)", "defect": "a doubly ionised oxygen vacancy", "series": "Oxygen vacancies in whole cells of amorphous In–Ga–Zn oxides, from film to film", "method": "Plane-wave PAW DFT in our DFT code, at the one k-point (¼, ¼, ¼) and at the film's own fixed lattice. r²SCAN found the structures, with the middle of a smooth cutoff at 330 eV in the searches and then at 540 eV. HSE06, DD-PBE0 and HISS are single points at those structures, at 510 eV. DD-PBE0 has 1/ε∞ = 0.279 of exact exchange, by the film's calculated ε∞, and HISS is a double range-separated hybrid. An even number of electrons was relaxed without spin, and then tested for a lower magnetic state in r²SCAN, but not in the hybrids. \"HSE06, relaxed\" has each structure converged again in HSE06. The search alone was at the k-point (½, ½, ½). A site is named by the metals about its O in the perfect film. A vacancy's site is the O's place that is left over when all O are matched to those by the least movement. The vacancy was relaxed at every O, and again with each near O halfway into it. Further starts came from a learned potential, which relaxed nine hard shakes at every O, and annealed the 16 lowest sites for 16 ps at up to 900 K. The neutral vacancy was relaxed at every O and about the lowest ionised forms, with metals drawn together, but had no anneal of its own, which may raise the level. A neutral form counts only if it keeps its electrons, though one that gives them to the conduction band may lie lower. A minimum or a hop wasn't kept if its atoms that move over 0.5 Å (16 or more, for a neutral form) form a chain across the cell, and so join their own images. A glass can relax for good when it's disturbed. So at low or limiting minima the defect was undone and the film relaxed, and any gain of over 0.05 eV was added back there, and at each minimum that is nearer to that film than to the first. That test can miss a gain, so a low site may still owe some of its depth to one. It can also find a gain that a form hadn't taken, which puts that form too high. A vacancy's O was put back in its own place and in other holes, 24 of them for the lowest sites. Hops between those minima were then tried in rounds, the likeliest to carry the flow first, by nudged elastic bands, and each saddle was converged and relaxed down both sides. It gets the lesser of their gains, and lies no lower than either. A converged elastic band also joins its own ends, at its top, and a low one that failed to was run longer, with twice the images. A band can step over a narrow saddle or a gain, or pass through a minimum or a hop that spans the cell, and so may join its ends too low. A minimum's chain across the cell was counted from the first film. But once the search had ended, up to two refused minima of charge +2 were tested further, if they lay over 0.05 eV under the lowest and had no chain as counted from a film that had relaxed for good. Each was kept if it stayed that low after more tests for a gain, and also after allowing for its change against plain vacancies in a cell four times as large. A gain that those tests found was also added back at any kept minimum that is nearer to its film than to every earlier one. The long-range barrier is the top of the lowest way that was found from a site to its own periodic image, over the cell's lowest site, without the zero-point energy. The diffusivity D is that of one defect in equilibrium on the whole periodic network, as the mean of three axes. The search aims at the lowest way in any direction, so D is often that of one channel, which repeats from cell to cell. Rates are from harmonic transition-state theory with quantum modes and no thermal expansion, times Skodje and Truhlar's tunnelling factor for a parabolic barrier. A prefactor is one saddle's rate divided by exp(−barrier/kT), so it includes the zero-point energy, which the barrier leaves out. Every method's rate has r²SCAN's prefactor, in which any other mode within 15 cm⁻¹ of zero counts as 15. The modes are the whole cell's, at the search's settings. A site's share of the time includes its vibrations' free energy, and a rate from the lowest site counts only for that site's share. Only the sites and saddles that matter most were converged at 540 eV, and have their own hybrids and modes. The rest keep the search's energies, moved as those moved on average, though a hybrid can reorder them by a few tenths of an eV. A linear fit of ours, of the hybrids' energies to interatomic distances, then picked any further minima of charge +2 that a hybrid might put under the lowest, and up to three of those were converged too. One was passed over if it lay in another relaxed film, or if its own or a neighbour's undoing showed a gain in r²SCAN, or by that fit one of over half its depth in a hybrid. No value is the fit's. It also picked saddles to converge, where their assumed heights made a hybrid's way across seem too low or too high. A step's free energy is never taken as lower than that of either end. Where unconverged minima more than halved D in that way, the weightiest were converged too. A missed hop would make D too low, and a missed deeper site too high. A real film also has rarer and deeper sites than one cell, and other defects that trap, so fewer defects should move more slowly there. A formation energy has the Fermi level at the same method's conduction edge, with the atoms at rest, counts O from ½O₂ and H from ½H₂, and has Kumagai and Oba's correction for a charge's images, as the mean over the cell's converged structures at that charge. The level is the Fermi level at which the lowest forms that were found at the two charges tie, wherever they lie in the cell. It's counted from that edge, so one in the gap is negative. D is the vacancy's, as the net flow of O that it carries, and not a tracer's. D at the edge is for the Fermi level at the conduction edge, if the ionised vacancy freely becomes the cell's lowest neutral one, which is assumed not to move. That one's hops would raise it, and a lower neutral form would lower it. It leaves out the charge +1, and the change in vibrations between those two. In, Ga and Zn count as bonded to O within 2.65, 2.35 and 2.5 Å, and to H within 2.45, 2.2 and 2.25. A bond to O is broken or made if it passes that by 0.15 Å on both sides.", "film's_making": "The film is modelled by 8 cubic, periodic and stoichiometric cells of 168 atoms, with no surface and no hydrogen of their own. A learned potential cooled each from a melt, at 270 K/ps from 1,900 to 700 K, at no pressure. r²SCAN relaxed the cells to zero pressure, though a cube keeps a shear stress of about 1 GPa, and aged them: it put a vacancy (neutral, and +2) or a proton at each O, or a hydride beside each metal atom, relaxed, undid that and relaxed again, and kept any form that was over 0.04 eV lower with no O–O or metal–metal bond. A wider search can still find lower ones. A sputtered or ALD film isn't made so, and its structure may differ.", "known_errors": "An ionised vacancy's change fills much of so small a cell, so one cell's figures are rough. In six cells of different compositions, r²SCAN's search went on with more starts at every O, about 65% more hops and a longer anneal at 1,000 K. That found a lower way across in three, by 0.10 to 0.32 eV, and moved the barrier by 0.13 eV (root mean square; 9%) and D at 300 °C by 0.9 of a decade. In 12 cells the lowest site and the two weightiest saddles were converged again in a cell eight times as large, in r²SCAN at the lower cutoff and with no new search. The heights of 19 saddles moved by 0.27 eV (root mean square; 19% of the mean barrier), and by up to 0.8, while 5 didn't converge. None of those cells was of lowered density. A minimum that is nearer to several relaxed films than to the first takes the greatest of their gains, which may be too much. At the search's own sites every method takes r²SCAN's gain, which the lowest has in about a third of the cells. Some of a site's depth in a hybrid may be a gain of the film's that r²SCAN lacks. The remaining tests were of single hops in such films. At the full cutoff and with opposite finite differences, 12 hops' r²SCAN prefactors moved by 0.08 of a decade (root mean square; 20%), but the harmonic approximation itself wasn't tested. At the same structures, 31 r²SCAN barriers differed in VASP by 0.05 eV (root mean square; 6%). Against the RPA at the same structures, 36 barriers of defects with H were on average 12% lower in r²SCAN, and 7 to 8% in HSE06 and DD-PBE0, while HISS's scattered by 12%. For 24 of bare vacancies, the root mean square difference was 5% in HSE06 and DD-PBE0, 10% in r²SCAN and 14% in HISS.", "lab_check": "We found no measured barrier or rate that is known to be this defect's, so these values are unchecked. Models of films' anneals and transistors' drift that were built on like calculations have missed their tests against measurements.", "cell": {"name": "cell 8", "atoms": "In24 Ga24 Zn24 O96", "side_Å": 12.96, "film's_density_g/cm³": 5.75, "defects_per_cm³": "5e+20"}, "search": "705 relaxations and 630 tried hops gave 590 minima and 340 saddles that were kept. Of those, 9 sites and 12 tops were converged at 540 eV and kept, which in r²SCAN at 300 °C have 64% of the defect's time and 86% of the resistance. The main ones are given.", "lowest_sites": [{"site": "O 134 (InGa2Zn)", "film's_change": {"furthest_move": "O by 1.28 Å", "move_over_0.5_Å": "14 O, 4 Zn, 2 Ga and 2 In", "bonds_broken": "1 In–O, 1 Ga–O and 6 Zn–O", "bonds_made": "2 In–O, 2 Ga–O and 8 Zn–O"}, "over_the_lowest_eV": {"r²SCAN": 0.0, "HSE06": 0.09, "DD-PBE0": 0.15, "HISS": 0.49, "HSE06, relaxed": 0.1}, "share_of_the_defect's_time_in_r²SCAN": {"100 °C": "60%", "400 °C": "16%"}, "notes": ["Here or in a minimum beside it the film itself has relaxed for good, for which 0.18 eV, from the search, was added to every method's energy."]}, {"site": "O 102 (Ga2Zn)", "film's_change": {"furthest_move": "O by 1.19 Å", "move_over_0.5_Å": "2 O and 1 Zn", "bonds_broken": "1 In–O and 1 Zn–O", "bonds_made": "1 Ga–O and 2 Zn–O"}, "over_the_lowest_eV": {"r²SCAN": 0.02, "HSE06": 0.01, "DD-PBE0": 0.03, "HISS": 0.18, "HSE06, relaxed": 0.04}, "share_of_the_defect's_time_in_r²SCAN": {"100 °C": "28%", "400 °C": "15%"}}, {"site": "O 134 (InGa2Zn)", "film's_change": {"furthest_move": "O by 1.17 Å", "move_over_0.5_Å": "6 O, 3 Zn, 2 Ga and 1 In", "bonds_broken": "1 Ga–O and 5 Zn–O", "bonds_made": "2 Ga–O and 5 Zn–O"}, "over_the_lowest_eV": {"r²SCAN": 0.16, "HSE06": 0.0, "DD-PBE0": 0.0, "HISS": 0.0, "HSE06, relaxed": 0.0}, "share_of_the_defect's_time_in_r²SCAN": {"100 °C": "0%", "400 °C": "1%"}}], "lowest_way_across_in_r²SCAN": {"steps": 15, "sites": "O 130 (In2GaZn), O 104 (In2GaZn), O 88 (In2GaZn), O 102 (Ga2Zn), O 107 (GaZn3), O 153 (InGaZn), O 120 (In4), O 130 (In2GaZn)"}, "limiting_steps": [{"step": "the film rearranges about the defect", "top": "a saddle", "sites": ["In2GaZn", "In4"], "O_moves_Å": 1.09, "film's_change": {"furthest_move": "Zn by 1.13 Å", "move_over_0.5_Å": "1 Zn and 3 O", "bonds_broken": "1 In–O and 2 Zn–O", "bonds_made": "1 In–O and 1 Zn–O"}, "moving_O's_metals": "Ga at 1.83 Å (4 O), Zn at 1.97 Å (4 O), In at 2.35 Å (6 O)", "imaginary_wavenumber_cm⁻¹": 62, "over_the_lowest_site_eV": {"HSE06": 1.29, "DD-PBE0": 1.36, "HISS": 1.64, "HSE06, relaxed": 1.29}, "prefactor_from_r²SCAN's_lowest_site_THz": {"100 °C": 230.0, "200 °C": 250.0, "300 °C": 270.0, "400 °C": 280.0}, "share_of_the_network's_resistance_in_r²SCAN": {"100 °C": "34%", "400 °C": "23%"}}, {"step": "the film rearranges about the defect", "top": "a saddle", "sites": ["In2GaZn"], "film's_change": {"furthest_move": "O by 1.20 Å", "move_over_0.5_Å": "2 O", "bonds_broken": "1 In–O and 1 Zn–O", "bonds_made": "2 In–O"}, "moving_O's_metals": "In at 2.13 Å (5 O), In at 2.20 Å (5 O), In at 2.27 Å (5 O)", "atoms_within_3.5_Å_of_the_moving_O_xyz": "O 0.00 0.00 0.00; In -1.31 1.03 -1.33; In 1.28 1.40 1.11; In 0.40 -1.64 -1.52; O -0.19 -0.15 -2.75; In -1.29 -2.04 1.42; O 1.97 -0.38 2.07; O -2.53 1.67 0.42; O -0.94 -2.95 -0.50; O -0.04 1.83 2.65; O 1.92 -2.66 -0.48; O -1.29 -0.63 3.07", "imaginary_wavenumber_cm⁻¹": 55, "over_the_lowest_site_eV": {"r²SCAN": 1.19, "HSE06": 1.27, "DD-PBE0": 1.35, "HISS": 1.68, "HSE06, relaxed": 1.24}, "prefactor_from_r²SCAN's_lowest_site_THz": {"100 °C": 65.0, "200 °C": 69.0, "300 °C": 71.0, "400 °C": 72.0}, "share_of_the_network's_resistance_in_r²SCAN": {"100 °C": "19%", "400 °C": "9%"}, "sets_the_barrier_in": ["r²SCAN"]}, {"step": "the film rearranges about the defect", "top": "a saddle", "sites": ["In4", "In4"], "O_moves_Å": 1.01, "film's_change": {"furthest_move": "O by 1.01 Å", "move_over_0.5_Å": "3 O, 1 Ga and 1 Zn", "bonds_broken": "2 In–O", "bonds_made": "1 In–O"}, "moving_O's_metals": "In at 2.12 Å (5 O), In at 2.16 Å (6 O)", "atoms_within_3.5_Å_of_the_moving_O_xyz": "O 0.00 0.00 0.00; In -1.96 0.12 -0.80; In 0.65 0.72 1.93; In 0.02 -2.49 -0.94; In 1.07 2.33 -0.78; O -1.05 -1.25 -2.18; O 2.46 1.20 0.56; In 2.75 -0.30 -0.93; O 0.17 2.71 1.16; O 1.79 1.06 -2.29; O 0.88 -1.12 2.86; O -3.23 0.66 0.99; O 1.95 -1.64 -2.36", "imaginary_wavenumber_cm⁻¹": 90, "over_the_lowest_site_eV": {"r²SCAN": 1.22, "HSE06": 1.31, "DD-PBE0": 1.39, "HISS": 1.71, "HSE06, relaxed": 1.31}, "prefactor_from_r²SCAN's_lowest_site_THz": {"100 °C": 570.0, "200 °C": 590.0, "300 °C": 610.0, "400 °C": 630.0}, "share_of_the_network's_resistance_in_r²SCAN": {"100 °C": "14%", "400 °C": "17%"}}, {"step": "O moves into the vacancy", "top": "a saddle", "sites": ["InGaZn", "GaZn3"], "O_moves_Å": 1.69, "film's_change": {"furthest_move": "O by 1.69 Å", "move_over_0.5_Å": "2 O and 1 In", "bonds_broken": "2 In–O and 2 Zn–O", "bonds_made": "2 In–O and 1 Ga–O"}, "moving_O's_metals": "Zn at 1.89 Å (4 O), In at 2.05 Å (6 O), In at 2.56 Å (6 O)", "atoms_within_3.5_Å_of_the_moving_O_xyz": "O 0.00 0.00 0.00; Zn -0.70 1.40 1.05; In 1.90 -0.74 -0.24; Ga -0.70 -1.60 1.64; In -1.65 0.16 -1.95; O -2.16 1.49 -0.34; O 0.72 -2.47 0.63; O -1.94 -0.19 1.97; O -1.45 -1.97 -1.83; O 1.67 -1.70 -2.10; Zn -0.80 -3.29 -0.48; Zn -3.34 0.25 0.69; O 3.16 0.92 -1.11; O 3.09 -0.63 1.48", "imaginary_wavenumber_cm⁻¹": 153, "over_the_lowest_site_eV": {"r²SCAN": 1.3, "HSE06": 1.16, "DD-PBE0": 1.17, "HSE06, relaxed": 1.16}, "prefactor_from_r²SCAN's_lowest_site_THz": {"100 °C": 4.7, "200 °C": 7.2, "300 °C": 9.1, "400 °C": 11.0}, "share_of_the_network's_resistance_in_r²SCAN": {"100 °C": "0%", "400 °C": "2%"}, "sets_the_barrier_in": ["HSE06", "DD-PBE0", "HISS", "HSE06, relaxed"]}], "long-range_barrier_eV": {"r²SCAN": 1.19, "HSE06": 1.16, "DD-PBE0": 1.17, "HSE06, relaxed": 1.16}, "its_range_across_methods": {"eV": 0.07, "percent_of_their_mean": 6}, "that_barrier_plus_the_lowest_site's_formation_energy_eV": {"r²SCAN": 3.44, "HSE06": 3.63, "DD-PBE0": 4.47, "HISS": 4.52, "HSE06, relaxed": 3.68}, "plainly_relaxed_vacancies_over_the_lowest_site_in_r²SCAN_eV": {"least": 0.02, "median": 1.17}, "level_(+2/0)_between_the_lowest_forms,_from_the_conduction_edge_eV": {"r²SCAN": 0.1, "HSE06": -0.03, "DD-PBE0": -0.4, "HISS": -0.17, "HSE06, relaxed": -0.06}, "diffusivity": {"100 °C": {"log10_of_D_in_cm²/s": {"r²SCAN": -16.7, "HSE06": -17.2, "DD-PBE0": -17.3, "HISS": -17.9, "HSE06, relaxed": -17.0}, "range_in_decades": 1.3, "log10_of_D_at_the_edge": {"r²SCAN": -16.7, "HSE06": -17.6, "DD-PBE0": -27.8, "HISS": -22.6, "HSE06, relaxed": -18.3}}, "200 °C": {"log10_of_D_in_cm²/s": {"r²SCAN": -13.4, "HSE06": -13.9, "DD-PBE0": -14.0, "HISS": -14.5, "HSE06, relaxed": -13.8}, "range_in_decades": 1.0, "log10_of_D_at_the_edge": {"r²SCAN": -13.4, "HSE06": -14.2, "DD-PBE0": -22.1, "HISS": -18.1, "HSE06, relaxed": -14.6}}, "300 °C": {"log10_of_D_in_cm²/s": {"HSE06": -11.8, "DD-PBE0": -11.9, "HSE06, relaxed": -11.8}, "range_in_decades": 0.8}, "400 °C": {"log10_of_D_in_cm²/s": {"r²SCAN": -10.0, "HSE06": -10.4, "DD-PBE0": -10.5, "HISS": -10.7, "HSE06, relaxed": -10.4}, "range_in_decades": 0.7, "log10_of_D_at_the_edge": {"r²SCAN": -10.0, "HSE06": -10.5, "DD-PBE0": -15.8, "HISS": -13.2, "HSE06, relaxed": -10.7}}}, "Arrhenius_fit_of_D": {"activation_energy_eV": {"r²SCAN": 1.1, "HSE06": 1.13, "DD-PBE0": 1.13, "HSE06, relaxed": 1.11}, "log10_of_D0_in_cm²/s": {"r²SCAN": -1.7, "HSE06": -1.9, "DD-PBE0": -2.0, "HISS": -1.7, "HSE06, relaxed": -2.0}}, "notes": ["The defect was undone at 60 minima of charge +2, and gains of up to 0.75 eV were added back at 43 of all 590. Without that, r²SCAN's barrier in the search would be 1.69 eV and not 1.20.", "In the search's r²SCAN a refused minimum lay 0.12 eV (10% of the long-range barrier) under the lowest site, in a film that had relaxed for good, with the gain that was then known added back. It wasn't kept, as its own or a neighbouring minimum's test found a still lower film, though it may not have taken all that gain.", "At 2 of the converged sites and tops the run in relaxed HSE06 failed or moved away, so the HSE06 single point stands in, plus the others' mean change on relaxing."], "run_times": ["rough r²SCAN relaxations of a search, in our DFT code, 265 runs (168 atoms): 33 to 1,312 s each on 4 vCPUs (AMD EPYC, Intel Xeon).", "rough r²SCAN searches for saddles, from guesses or nudged elastic bands, with their descents, in our DFT code, 242 runs (167 atoms): 92 to 5,553 s each on 4 vCPUs (AMD EPYC, Intel Xeon).", "rough r²SCAN nudged elastic bands with twice the images, and their saddles and descents, in our DFT code, 4 runs (167 atoms): 513 to 786 s each on 8 vCPUs (AMD EPYC, Intel Xeon).", "rough r²SCAN relaxations of a search, in our DFT code, 12 runs (168 atoms): 175 to 453 s each on 8 vCPUs (AMD EPYC, Intel Xeon).", "r²SCAN relaxation and single point, in our DFT code, 9 runs (167 atoms): 196 to 633 s each on 8 vCPUs (AMD EPYC, Intel Xeon).", "single points in HSE06, DD-PBE0, HISS, with the search for lower states, in our DFT code, 21 runs (167 atoms): 39 to 77 s each on one H100.", "HSE06 relaxation and single point, in our DFT code, 9 runs (167 atoms): 23 to 46 s each on one H100.", "the whole cell's rough r²SCAN force constants, by finite differences, in our DFT code, 21 runs (167 atoms): 128 to 198 s each on one H100.", "r²SCAN saddle search and single point, in our DFT code, 12 runs (167 atoms): 173 to 1,186 s each on 8 vCPUs (AMD EPYC, Intel Xeon).", "HSE06 saddle search and single point, in our DFT code, 12 runs (167 atoms): 31 to 61 s each on one H100.", "the molecule O₂ in each method, in our DFT code (2 atoms): 69 s on one H200."]}